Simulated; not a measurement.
{"formula": "Rb2PH", "space_group": "Pnma", "property": "band gap", "method": {"name": "HSE06, without phonons or spin–orbit coupling, but for the values that name the coupling", "program": "dft", "known_error": "In our tests on 150 semiconductors to which it gave 1 to 4 eV, HSE06 missed the measured gap by 0.3 eV on average, and was up to about 1 eV too narrow in ionic ones."}, "notes": ["Coordinates of k are in the reciprocal axes of the conventional cell."], "values": {"band_gap_eV": 1.9, "gap_type": "indirect, but nearly direct", "valence_top_at": "zone-boundary point k = (0, 0, 0.5)", "conduction_bottom_at": "Γ", "least_direct_gap_eV": 1.92, "least_direct_gap_at": "Γ", "band_gap_with_spin_orbit_eV": 1.9}, "structure": {"cell": {"a": 11.372, "b": 8.286, "c": 5.634}, "sites": [["Rb", "8d", 0.1239, -0.0013, 0.2343], ["P", "4c", 0.1255, 0.25, 0.7343], ["H", "4c", 0.2139, 0.25, 0.9178]], "relaxed_in": "r²SCAN+rVV10", "starting_structure": "a guess, made by putting other elements into another crystal's structure, and relaxing or resizing it with learned potentials"}, "ground_state": {"method": "r²SCAN+rVV10", "program": "dft", "energy_above_hull_meV_per_atom": 0, "band_gap_eV": 1.36, "magnetic_order": "none"}, "notes_on_the_results": {"notes": ["Spin–orbit coupling doesn't change the gap in r²SCAN on this structure, and so is taken not to change HSE06's."]}, "run_times": {"this_property": ["HSE06 single point (16 atoms, 32 k-points): 16 s on 32 vCPUs (Intel Xeon).", "r²SCAN single point, 2 runs (16 atoms): 10 s (16 k-points) and 20 s (80 k-points) on 4 vCPUs (Intel Xeon).", "r²SCAN single point with band energies (16 atoms, 16 k-points, bands at 43 k-points): 10 s on 16 vCPUs (Intel Xeon).", "r²SCAN single point with band energies (16 atoms, 16 k-points, bands at 9 k-points): 12 s on 4 vCPUs (Intel Xeon).", "r²SCAN+SOC single point with band energies (16 atoms, 16 k-points, with a search for the band edges over many further k-points): 27 s on 16 vCPUs (Intel Xeon).", "Together these used 21 vCPU-minutes.", "Of these, the runs added for a study of the band edges with spin–orbit coupling (methods run: r²SCAN, r²SCAN+SOC) used 13 vCPU-minutes.", "A calculation may also rest on runs that weren't added for it."]}}